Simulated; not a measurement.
{"material": "P6₃/mmc WSe₂(0001) on I4/mmm Sm₂O₂Te(101)", "family": "junctions of semiconductors and insulators", "design": {"substrate": "Sm2O2Te", "film": "WSe2", "fit": 1}, "method": "One abrupt interface between two stoichiometric slabs in vacuum, at 0 K, with the film strained to the substrate. Indices are on the axes of each space group's standard setting. Each crystal was relaxed beforehand in r²SCAN+rVV10 in VASP. The learned potential PET-MAD ranked its faces and endings, and with D3 chose the arrangement, and but for magnetic metals and some other magnets set the film's thinning and inner displacements and each slab's far face, which DFT holds as they are. r²SCAN+rVV10 in our DFT code (PAW, 480 eV, dipole correction) relaxed up to 6 Å on each side of the interface, and the same atoms of each slab alone, for up to three pairs of endings. The values are those of the pair with the highest work of separation less the cost of its two cuts, which is the potential's less what the bare slabs gain in DFT. Band edges are those of the unstrained bulk crystals in HSE06, plus any spin–orbit shift from r²SCAN in VASP, lined up by the atoms' potentials in each slab's middle, and followed to the interface along any field there.", "check_against_measurements": {"summary": "The valence offsets were compared with published measurements on 103 pairs, whatever face was measured, and the conduction offsets on 40, many of them derived from measured gaps. They were 0.91 and 0.93 eV off (root mean square). Half of the valence offsets were within 0.38 eV, but 19 missed by over 1 eV, and the worst by 3.9 eV. Sorted afterwards, those with a face that is said to be made neutral by a partly filled plane, or with a warning of a field, did no better than predicting no change, and those with a gap of over 6 eV were about 1.2 eV off. The work and the dipole are unchecked. About a fifth of the library was added after this comparison: most of its magnets, ordered alloys and semimetals, every crystal of over 24 atoms, and those with Pr, Nd or a noble gas.", "properties": {"valence offset": {"bar": "missed, with a mean error in a change of 0.92 eV, against a bar of 0.35 and 1.76 for predicting no change", "least_change_taken_as_resolved": "0.95 eV"}, "conduction offset": {"bar": "missed, with a mean error in a change of 0.70 eV, against a bar of 0.35 and 1.42 for predicting no change", "least_change_taken_as_resolved": "0.95 eV"}}}, "known_limit": "Where our DFT code holds a lanthanide's 4f shell in the core, it uses pslibrary's PAW files with an added f projector. That projector was set by agreement with VASP, so a repeat in VASP isn't wholly independent.", "warnings": ["The 4f electrons of Sm are held in the core, as for a trivalent atom, by pslibrary's PAW files with an added f projector that was set by agreement with VASP.", "Nothing tests how far the two crystals would react in time, or whether this interface could be grown. Other faces, endings or oxygen contents can give very different values."], "caution": "Some of these results are doubtful; see the notes after them.", "substrate": {"formula": "Sm2O2Te", "space_group": "I4/mmm", "lattice_lengths_A": [3.991, 3.991, 12.676], "face": "(101)", "cells_in_the_ending": 1, "outer_planes_before_relaxing": "Sm, O at 0.3 Å, Te at 1.3 Å, O at 2.2 Å", "on_the_relaxed_bare_face": "each element's outermost atom lies at a depth of 0.0 Å for Sm, 0.0 Å for O and 1.0 Å for Te", "hse06_gap_eV": 2.03, "r2scan_rvv10_gap_without_spin_orbit_coupling_eV": 1.81, "spin_orbit_coupling_included": true, "bare_ionisation_energy_eV": 3.17, "bare_electron_affinity_eV": 1.15}, "film": {"formula": "WSe2", "space_group": "P6_3/mmc", "lattice_lengths_A": [3.299, 3.299, 13.083], "face": "(0001)", "cells_in_the_ending": 1, "outer_planes_before_relaxing": "Se, W at 1.7 Å", "on_the_relaxed_bare_face": "each element's outermost atom lies at a depth of 0.0 Å for Se and 1.6 Å for W", "note": "The lattice lengths are the unstrained crystal's, and the bare levels the strained film's.", "hse06_gap_eV": 1.42, "r2scan_rvv10_gap_without_spin_orbit_coupling_eV": 1.12, "spin_orbit_coupling_included": true, "bare_ionisation_energy_eV": 5.25, "bare_electron_affinity_eV": 3.83}, "fit": "8 cells of WSe₂(0001) on 3 of Sm₂O₂Te(101), with [14-50] along [1-3-1], in 79.6 Å² and 171 atoms; the film is strained by +4.8% and +0.7% in the plane and −0.9% along its normal", "values": {"valence_offset_eV": -0.95, "conduction_offset_eV": -1.56, "work_of_separation_J_per_m2": 0.46, "shortest_distance_across_A": 3.13, "interface_dipole_eV": 1.13, "alignment": "staggered (type II), with the lower conduction edge in WSe₂ and the higher valence edge in Sm₂O₂Te"}, "standard_errors": {}, "definitions": {"valence_offset_eV": "The film's valence edge less the substrate's.", "conduction_offset_eV": "The film's conduction edge less the substrate's.", "work_of_separation_J_per_m2": "The energy to part the interface into two relaxed slabs, with the film still strained.", "shortest_distance_across_A": "The shortest distance between an atom of the substrate and one of the film.", "interface_dipole_eV": "How far joining raises the film's levels against the substrate's, from where a common vacuum level puts them."}, "search": ["the learned potential PET-MAD, with D3's dispersion, relaxed 32 placings, and has a work of separation of 0.58 J/m² for this one", "Sm₂O₂Te ends, before relaxing and in one cell of its face, in Sm, O at 0.3 Å, Te at 1.3 Å, O at 2.2 Å", "WSe₂ ends, before relaxing and in one cell of its face, in Se, W at 1.7 Å", "the potential has no spin, and was given Y in place of Sm"], "other_endings": [], "bonding": "shortest distance across 3.13 Å (Se–Sm, the film's atom first); contacts within 1.17 times their covalent radii and 0.7 Å of both atoms' shortest: Se–Sm 5.0 per nm² at 3.13–3.61 Å", "structure": {"cell_A": [[-5.987, -6.645, 0.0], [5.987, -6.645, 0.0], [0.0, 0.0, 56.0]], "symbols": "Sm O Te O Sm Sm O Te O Sm Sm O Te O Sm Sm O Te O Sm Sm O Te O Sm Sm O Te O Sm Sm O Te O Sm Sm O Te O Sm Sm O Te O Sm Sm O Te O Sm Sm O Te O Sm Sm O Te O Sm Sm O Te O Sm Sm O Te O Sm Sm O Te O Sm Se W Se Se W Se Se W Se Se W Se Se W Se Se W Se Se W Se Se W Se Se W Se Se W Se Se W Se Se W Se Se W Se Se W Se Se W Se Se W Se Se W Se Se W Se Se W Se Se W Se Se W Se Se W Se Se W Se Se W Se Se W Se Se W Se Se W Se Se W Se Se W Se Se W Se Se W Se Se W Se", "substrate_atoms": 75, "positions_from_the_learned_potential_A": [[-1.99, -6.23, 6.59], [0.0, -5.3, 6.61], [3.99, -8.59, 7.52], [-2.0, -5.5, 8.54], [-0.0, -4.48, 8.72], [-0.0, -0.51, 10.06], [0.0, -6.07, 10.33], [-2.0, -3.05, 11.21], [0.0, -0.03, 12.16], [-0.0, -5.59, 12.5], [0.0, -1.71, 13.72], [3.99, -7.27, 14.07], [-2.0, -4.25, 15.02], [0.0, -1.22, 15.97], [3.99, -6.78, 16.31], [0.0, -2.91, 17.53], [3.99, -8.47, 17.87], [-2.0, -5.45, 18.82], [0.0, -2.44, 19.7], [3.99, -8.01, 20.0], [0.0, -4.02, 21.36], [-1.99, -3.01, 21.5], [-2.0, -6.57, 22.48], [0.0, -3.21, 23.41], [-2.0, -2.29, 23.51], [2.0, -6.23, 6.59], [3.99, -5.3, 6.61], [-4.0, -8.59, 7.52], [2.0, -5.5, 8.54], [3.99, -4.48, 8.72], [-2.0, -7.15, 10.06], [3.99, -6.07, 10.33], [2.0, -3.05, 11.21], [-2.0, -6.67, 12.16], [3.99, -5.59, 12.5], [-2.0, -8.35, 13.72], [-3.99, -7.27, 14.07], [2.0, -4.25, 15.02], [-2.0, -7.87, 15.97], [-3.99, -6.78, 16.31], [-2.0, -9.55, 17.53], [-3.99, -8.47, 17.87], [2.0, -5.45, 18.82], [-2.0, -9.08, 19.7], [-3.99, -8.01, 20.0], [-2.0, -10.66, 21.36], [1.99, -3.0, 21.52], [1.98, -6.6, 22.44], [-2.0, -9.85, 23.41], [1.99, -2.25, 23.52], [0.0, -12.87, 6.59], [-3.99, -5.3, 6.61], [-0.0, -8.59, 7.52], [-0.0, -12.14, 8.54], [-3.99, -4.48, 8.72], [2.0, -7.15, 10.06], [-3.99, -6.07, 10.33], [0.0, -9.69, 11.21], [2.0, -6.67, 12.16], [-3.99, -5.59, 12.5], [2.0, -8.35, 13.72], [0.0, -7.27, 14.07], [0.0, -10.89, 15.02], [2.0, -7.87, 15.97], [-0.0, -6.78, 16.31], [2.0, -9.55, 17.53], [0.0, -8.47, 17.87], [0.0, -12.09, 18.82], [2.0, -9.08, 19.7], [-0.0, -8.01, 20.0], [2.0, -10.67, 21.33], [-0.01, -9.65, 21.51], [-0.04, -13.22, 22.49], [2.0, -9.87, 23.36], [0.0, -8.93, 23.51], [0.78, -8.12, 49.41], [-1.2, -8.12, 47.78], [0.78, -8.12, 46.15], [-1.16, -8.11, 42.81], [0.83, -8.11, 41.17], [-1.16, -8.11, 39.54], [0.82, -8.11, 36.33], [-1.16, -8.11, 34.7], [0.82, -8.11, 33.06], [-1.1, -8.08, 29.73], [0.9, -8.07, 28.13], [-1.07, -8.08, 26.49], [-2.21, -6.46, 49.41], [-4.2, -6.46, 47.78], [-2.21, -6.46, 46.15], [-4.15, -6.45, 42.81], [-2.16, -6.45, 41.17], [-4.15, -6.45, 39.54], [-2.17, -6.45, 36.33], [-4.16, -6.45, 34.7], [-2.17, -6.45, 33.06], [-4.08, -6.43, 29.73], [-2.11, -6.41, 28.09], [-4.08, -6.42, 26.45], [3.78, -6.46, 49.41], [1.79, -6.46, 47.78], [3.77, -6.46, 46.15], [1.84, -6.45, 42.81], [3.82, -6.45, 41.17], [1.84, -6.45, 39.54], [3.81, -6.45, 36.33], [1.83, -6.45, 34.7], [3.81, -6.45, 33.06], [1.9, -6.41, 29.75], [3.87, -6.41, 28.1], [1.9, -6.43, 26.47], [0.78, -4.79, 49.41], [-1.2, -4.79, 47.78], [0.78, -4.79, 46.15], [-1.16, -4.79, 42.81], [0.83, -4.79, 41.17], [-1.16, -4.79, 39.54], [0.82, -4.79, 36.33], [-1.16, -4.79, 34.7], [0.82, -4.79, 33.06], [-1.1, -4.77, 29.74], [0.87, -4.78, 28.1], [-1.11, -4.76, 26.45], [-2.21, -3.13, 49.41], [1.79, -9.78, 47.78], [-2.21, -3.13, 46.15], [1.84, -9.78, 42.81], [-2.16, -3.13, 41.17], [1.84, -9.77, 39.54], [-2.17, -3.13, 36.33], [1.83, -9.77, 34.7], [-2.17, -3.13, 33.06], [1.89, -9.76, 29.74], [-2.12, -3.12, 28.11], [1.89, -9.74, 26.5], [-2.21, -9.78, 49.41], [1.79, -3.13, 47.78], [-2.21, -9.78, 46.15], [1.84, -3.13, 42.81], [-2.16, -9.78, 41.17], [1.84, -3.13, 39.54], [-2.17, -9.77, 36.33], [1.83, -3.13, 34.7], [-2.17, -9.77, 33.06], [1.9, -3.1, 29.71], [-2.07, -9.76, 28.1], [1.91, -3.11, 26.5], [0.78, -1.47, 49.41], [-1.2, -1.47, 47.78], [0.78, -1.47, 46.15], [-1.16, -1.47, 42.81], [0.83, -1.47, 41.17], [-1.16, -1.47, 39.54], [0.82, -1.47, 36.33], [-1.16, -1.47, 34.7], [0.82, -1.47, 33.06], [-1.1, -1.44, 29.73], [0.89, -1.42, 28.1], [-1.11, -1.44, 26.48], [0.78, -11.44, 49.41], [-1.2, -11.44, 47.78], [0.78, -11.44, 46.15], [-1.16, -11.44, 42.81], [0.83, -11.44, 41.17], [-1.16, -11.44, 39.54], [0.82, -11.44, 36.33], [-1.16, -11.44, 34.7], [0.82, -11.44, 33.06], [-1.09, -11.41, 29.74], [0.88, -11.42, 28.11], [-1.09, -11.41, 26.46]], "relaxed_positions_A": [[-1.99, -6.23, 6.59], [0.0, -5.3, 6.61], [3.99, -8.59, 7.52], [-2.0, -5.5, 8.54], [-0.0, -4.48, 8.72], [-0.0, -0.51, 10.06], [0.0, -6.07, 10.33], [-2.0, -3.05, 11.21], [0.0, -0.03, 12.16], [0.0, -5.59, 12.5], [0.0, -1.71, 13.72], [3.99, -7.27, 14.07], [-2.0, -4.25, 15.02], [0.0, -1.22, 15.97], [3.99, -6.78, 16.31], [0.0, -2.91, 17.53], [3.99, -8.47, 17.87], [-2.0, -5.45, 18.82], [0.0, -2.43, 19.78], [3.99, -7.95, 20.08], [0.01, -4.06, 21.45], [-1.99, -2.98, 21.63], [-1.98, -6.54, 22.66], [0.01, -3.27, 23.6], [-2.0, -2.31, 23.71], [2.0, -6.23, 6.59], [3.99, -5.3, 6.61], [-4.0, -8.59, 7.52], [2.0, -5.5, 8.54], [3.99, -4.48, 8.72], [-2.0, -7.15, 10.06], [3.99, -6.07, 10.33], [2.0, -3.05, 11.21], [-2.0, -6.67, 12.16], [3.99, -5.59, 12.5], [-2.0, -8.35, 13.72], [-3.99, -7.27, 14.07], [2.0, -4.25, 15.02], [-2.0, -7.87, 15.97], [-3.99, -6.78, 16.31], [-2.0, -9.55, 17.53], [-3.99, -8.47, 17.87], [2.0, -5.45, 18.82], [-2.0, -9.07, 19.78], [-3.99, -7.95, 20.08], [-2.0, -10.7, 21.45], [2.0, -2.97, 21.65], [2.0, -6.57, 22.64], [-2.0, -9.91, 23.61], [2.0, -2.24, 23.71], [0.0, -12.87, 6.59], [-3.99, -5.3, 6.61], [-0.0, -8.59, 7.52], [0.0, -12.14, 8.54], [-3.99, -4.48, 8.72], [2.0, -7.15, 10.06], [-3.99, -6.07, 10.33], [0.0, -9.69, 11.21], [2.0, -6.67, 12.16], [-3.99, -5.59, 12.5], [2.0, -8.35, 13.72], [0.0, -7.27, 14.07], [0.0, -10.89, 15.02], [2.0, -7.87, 15.97], [0.0, -6.78, 16.31], [2.0, -9.55, 17.53], [0.0, -8.47, 17.87], [0.0, -12.09, 18.82], [2.0, -9.07, 19.77], [-0.0, -7.95, 20.08], [2.0, -10.72, 21.42], [-0.01, -9.62, 21.64], [-0.02, -13.19, 22.65], [2.0, -9.95, 23.55], [0.01, -8.94, 23.72], [0.78, -8.1, 49.52], [-1.2, -8.1, 47.89], [0.78, -8.1, 46.26], [-1.16, -8.09, 42.92], [0.83, -8.09, 41.29], [-1.16, -8.09, 39.65], [0.82, -8.09, 36.44], [-1.16, -8.09, 34.81], [0.82, -8.09, 33.17], [-1.1, -8.08, 29.93], [0.9, -8.08, 28.32], [-1.09, -8.09, 26.69], [-2.21, -6.43, 49.52], [-4.2, -6.43, 47.89], [-2.21, -6.43, 46.26], [-4.15, -6.43, 42.92], [-2.17, -6.43, 41.29], [-4.15, -6.43, 39.65], [-2.17, -6.43, 36.44], [-4.16, -6.43, 34.81], [-2.17, -6.43, 33.17], [-4.09, -6.43, 29.93], [-2.11, -6.41, 28.29], [-4.08, -6.42, 26.64], [3.77, -6.43, 49.52], [1.79, -6.43, 47.89], [3.77, -6.43, 46.26], [1.84, -6.43, 42.92], [3.82, -6.43, 41.29], [1.84, -6.43, 39.65], [3.81, -6.43, 36.44], [1.83, -6.43, 34.81], [3.81, -6.43, 33.17], [1.9, -6.42, 29.95], [3.87, -6.41, 28.3], [1.89, -6.43, 26.67], [0.78, -4.77, 49.52], [-1.2, -4.77, 47.89], [0.78, -4.77, 46.26], [-1.16, -4.77, 42.92], [0.83, -4.77, 41.29], [-1.16, -4.77, 39.65], [0.82, -4.77, 36.44], [-1.16, -4.77, 34.81], [0.82, -4.77, 33.17], [-1.1, -4.77, 29.94], [0.87, -4.78, 28.3], [-1.1, -4.77, 26.65], [-2.21, -3.11, 49.52], [1.79, -9.76, 47.89], [-2.21, -3.11, 46.26], [1.84, -9.76, 42.92], [-2.17, -3.11, 41.29], [1.84, -9.75, 39.65], [-2.17, -3.11, 36.44], [1.83, -9.75, 34.81], [-2.17, -3.11, 33.17], [1.9, -9.76, 29.93], [-2.1, -3.12, 28.3], [1.88, -9.75, 26.69], [-2.21, -9.76, 49.52], [1.79, -3.11, 47.89], [-2.21, -9.76, 46.26], [1.84, -3.11, 42.92], [-2.17, -9.75, 41.29], [1.84, -3.11, 39.65], [-2.17, -9.75, 36.44], [1.83, -3.11, 34.81], [-2.17, -9.75, 33.17], [1.9, -3.11, 29.92], [-2.08, -9.77, 28.31], [1.91, -3.13, 26.7], [0.78, -1.45, 49.52], [-1.2, -1.45, 47.89], [0.78, -1.45, 46.26], [-1.16, -1.45, 42.92], [0.83, -1.45, 41.29], [-1.16, -1.45, 39.65], [0.82, -1.45, 36.44], [-1.16, -1.45, 34.81], [0.82, -1.45, 33.17], [-1.09, -1.44, 29.92], [0.9, -1.43, 28.3], [-1.1, -1.43, 26.69], [0.78, -11.42, 49.52], [-1.2, -11.42, 47.89], [0.78, -11.42, 46.26], [-1.16, -11.42, 42.92], [0.83, -11.42, 41.29], [-1.16, -11.42, 39.65], [0.82, -11.41, 36.44], [-1.16, -11.41, 34.81], [0.82, -11.42, 33.17], [-1.09, -11.42, 29.94], [0.88, -11.43, 28.3], [-1.09, -11.41, 26.65]], "largest_force_eV_per_A": 0.027}, "notes_on_the_results": {"warnings": ["The slab of Sm₂O₂Te carries a field, by which its levels are put 0.29 eV higher at the interface than in its middle. The values are less sure for that.", "The joined cell has next to no gap in r²SCAN, so the offsets depend on how the states there are filled."]}, "run_times": ["structure search with the learned potential PET-MAD and D3 (171 atoms): 211 s on 16 vCPUs (AMD EPYC).", "r²SCAN+rVV10 potentials and edges of a bulk crystal in our DFT code, 2 runs (5 to 6 atoms): 6 to 14 s each on 16 vCPUs (AMD EPYC, Intel Xeon).", "HSE06 band edges of a bulk crystal in our DFT code (5 atoms): 119 s on 16 vCPUs (AMD EPYC).", "HSE06 band edges of a bulk crystal in our DFT code (6 atoms): 15 s on 16 vCPUs (AMD EPYC).", "r²SCAN+rVV10 relaxation of a slab in our DFT code, 3 runs (75 to 171 atoms): 86 to 1,821 s each on 16 vCPUs (AMD EPYC, Intel Xeon).", "r²SCAN+rVV10 single point of a slab in our DFT code (171 atoms): 520 s on 60 vCPUs (Intel Xeon).", "r²SCAN+rVV10 single point of a slab in our DFT code, 2 runs (75 to 96 atoms): 83 to 206 s each on 16 vCPUs (AMD EPYC, Intel Xeon)."]}